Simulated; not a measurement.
{"formula": "Ti3Cr2Si3", "space_group": "P6_3/mcm", "property": "plasma frequency and Fermi velocity", "method": {"name": "r²SCAN", "program": "The DFT code and BoltzTraP2 26.3.1", "known_error": "In our tests on 28 metals, its plasma frequencies missed the measured ones by 13% in the median and were mostly too high, most of all in the magnets Fe and FeSn, at 1.7 and 2.6 times the measured."}, "notes": ["BoltzTraP2 interpolated the bands from 96 irreducible k-points. The sums over the Fermi surface are at 300 K, without spin–orbit coupling. The plasma frequency is Drude's, unscreened. All electrons are taken to have one mean free path λ, which isn't calculated. Correlations that make electrons heavier are left out.", "These are the figures of the magnetic order that is given, and can change much with that order.", "The remaining notes are on the crystal's structure and ground state.", "r²SCAN can give a metal moments that are too large, or that the real one lacks, and can choose the wrong order."], "caution": "Some of these results are doubtful; see the notes after them.", "values": {"plasma_frequency_eV": 2.53, "rms_fermi_velocity_1e5_m_per_s": 2.45, "resistivity_times_mean_free_path_1e-16_ohm_m2": 19.7, "lowest_plasma_frequency_eV": 1.14, "highest_plasma_frequency_eV": 4.08, "resistivity_times_mean_free_path_along_best_axis_1e-16_ohm_m2": 7.89, "resistivity_times_mean_free_path_along_worst_axis_1e-16_ohm_m2": 77.4}, "structure": {"cell": {"a": 7.237, "c": 4.824}, "sites": [["Ti", "6g", 0.2423, 0, 0.25], ["Cr", "4d", "1/3", "2/3", 0], ["Si", "6g", 0.5965, 0, 0.25]], "relaxed_in": "r²SCAN", "starting_structure": "a guess, made by putting other elements into another crystal's structure, and relaxing or resizing it with learned potentials"}, "ground_state": {"method": "r²SCAN", "program": "dft", "energy_above_hull_meV_per_atom": 0, "magnetic_order": "antiferromagnetic"}, "notes_on_the_results": {"notes": ["The plasma frequency is 1.14 eV in the ab plane and 4.08 along c, with a root mean square of 2.53. On their own k-mesh, these sums have 0.56 states per eV and atom at the Fermi level.", "The resistivity times λ is 77.4 × 10⁻¹⁶ Ω m² in the ab plane and 7.89 along c, with a harmonic mean of 19.7.", "Its free electrons move almost only along one direction. Such a metal often opens a gap by a Peierls distortion, which needs a larger cell or less symmetry than the relaxation allows."]}, "run_times": {"this_property": ["r²SCAN single point with band energies, 3 runs (16 atoms, 490 k-points, spin-polarised): from 27 s (bands at 48 k-points) to 78 s (bands at 320 k-points) on 16 vCPUs, summing to 2.4 min.", "BoltzTraP2, band interpolation and Boltzmann transport, 2 runs (16 atoms, 18 bands): 7 s (48 irreducible k-points) and 7 s (96 irreducible k-points) on 4 vCPUs (AMD EPYC).", "Together these used 40 vCPU-minutes."]}}